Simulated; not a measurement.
{"series": "Selective deposition: MoO₂Cl₂ [dichlorodioxomolybdenum] on a layer of each inhibitor on bare Mo(110)", "what_changes": "the inhibitor", "about": "These values are gathered from the members' own records, and the series may have further members that aren't given here. A pair of members is compared in the methods that have both. The methods disagree on it if two put it in opposite orders, each by more than any stated margin, and it's otherwise too close to tell if one is within that margin. Signs are counted likewise. A percentage is null where the mean size is within the margin. Agreement between methods doesn't show that they're right.", "quantities": [{"quantity": "the whole precursor's adsorption energy on the full layer, in eV", "methods_and_checks": ["Plane-wave PAW DFT on slabs in the DFT code. Learned potentials proposed the structures, r²SCAN+rVV10 converged them, and any other method is a single point on those. Energies have no zero-point terms. Each member has the fastest of its searched reactions, by transition-state theory at 250 °C and 10 Pa, so the sort can change along the series. A product can fall back until its by-product leaves, or until a further step uses it up, which is assumed to take a second. An H atom that splits off an arriving molecule on a metal is assumed not to return. The layer is one packing in a small periodic cell, on an ideal slab, and a missing molecule repeats in every cell. A real layer has a range of gaps, and boundaries and dirt, and can spread aside to make room. A co-reactant can also change it, as by hydrolysing a silane's remaining ligands. So these numbers don't say whether a real film grows. No barrier in a layer has been checked against a measurement. Forty cases on layers were searched again, from another seed and with twice the effort. In r²SCAN+rVV10, 76 bound states moved by 0.06 eV on average (5% of the binding), and three were lower by 0.2 to 0.9 eV. 126 reactions' tops moved by 0.15 eV (13% of their mean distance from the gas's level): 12 were lower by 0.2 to 1.3 eV, and 14 higher by 0.2 to 1.0. So the fastest rate at 250 °C moved over a hundredfold on 17 of 75 faces. Both searches share their potentials and their rules for sites, and can miss the same path. These are calculated steps on ideal slabs, and no forecast of whether or where a film grows, even where the methods agree. A rule that we built on such steps called 22 of 50 published cases of selective deposition rightly (44%), where always saying “no selectivity” gets 25."], "members": [{"member": "AcOH [acetic acid]", "r²SCAN+rVV10": -2.13, "rev-vdW-DF2": -1.71, "optB88-vdW": -1.89}, {"member": "BuCCH [1-hexyne]", "r²SCAN+rVV10": -0.46, "rev-vdW-DF2": -0.39, "optB88-vdW": -0.54}, {"member": "BuNH₂ [butylamine]", "note": "It binds more strongly beyond a barrier to its entry. It's held by a transfer of charge, with no bond, and so this depends on its coverage.", "r²SCAN+rVV10": -0.73, "rev-vdW-DF2": -0.63, "optB88-vdW": -0.78}, {"member": "BuPO₃H₂ [butylphosphonic acid]", "note": "It's held by a transfer of charge, with no bond, and so this depends on its coverage.", "r²SCAN+rVV10": -0.76, "rev-vdW-DF2": -0.65, "optB88-vdW": -0.79}, {"member": "CF₃COOH [trifluoroacetic acid]", "r²SCAN+rVV10": -1.93, "rev-vdW-DF2": -1.44, "optB88-vdW": -1.61}, {"member": "CF₃C₂H₄SH [3,3,3-trifluoropropanethiol]", "r²SCAN+rVV10": -0.33, "rev-vdW-DF2": -0.23, "optB88-vdW": -0.39}, {"member": "C₆H₆ [benzene]", "note": "It binds more strongly beyond a barrier to its entry.", "r²SCAN+rVV10": -1.63, "rev-vdW-DF2": -1.34, "optB88-vdW": -1.47}, {"member": "EtI [iodoethane]", "r²SCAN+rVV10": -2.76, "rev-vdW-DF2": -2.45, "optB88-vdW": -2.54}, {"member": "EtOH [ethanol]", "note": "It binds more strongly beyond a barrier to its entry. It's held by a transfer of charge, with no bond, and so this depends on its coverage.", "r²SCAN+rVV10": -1.24, "rev-vdW-DF2": -1.04, "optB88-vdW": -1.24}, {"member": "EtSH [ethanethiol]", "note": "It binds more strongly beyond a barrier to its entry. It's held by a transfer of charge, with no bond, and so this depends on its coverage.", "r²SCAN+rVV10": -1.26, "rev-vdW-DF2": -1.06, "optB88-vdW": -1.24}, {"member": "Et₂S [diethyl sulfide]", "r²SCAN+rVV10": -4.04, "rev-vdW-DF2": -3.47, "optB88-vdW": -3.49}, {"member": "HBpin [pinacolborane]", "note": "It's held by a transfer of charge, with no bond, and so this depends on its coverage.", "r²SCAN+rVV10": -1.07, "rev-vdW-DF2": -0.92, "optB88-vdW": -1.12}, {"member": "HCOOH [formic acid]", "note": "It's held by a transfer of charge, with no bond, and so this depends on its coverage.", "r²SCAN+rVV10": -0.75, "rev-vdW-DF2": -0.64, "optB88-vdW": -0.79}, {"member": "Hacac [acetylacetone (enol)]", "note": "It's held by a transfer of charge, with no bond, and so this depends on its coverage.", "r²SCAN+rVV10": -0.79, "rev-vdW-DF2": -0.66, "optB88-vdW": -0.83}, {"member": "HexSH [hexanethiol]", "note": "It binds more strongly beyond a barrier to its entry.", "r²SCAN+rVV10": -0.69, "rev-vdW-DF2": -0.57, "optB88-vdW": -0.7}, {"member": "Hhfac [hexafluoroacetylacetone (enol)]", "note": "It binds more strongly beyond a barrier to its entry.", "r²SCAN+rVV10": -0.43, "rev-vdW-DF2": -0.29, "optB88-vdW": -0.45}, {"member": "Hthd [2,2,6,6-tetramethyl-3,5-heptanedione (enol)]", "note": "No sound bound state of the whole precursor was found, but a pose reacted as DFT relaxed it."}, {"member": "IMe [1,3-dimethylimidazol-2-ylidene]", "r²SCAN+rVV10": -1.79, "rev-vdW-DF2": -1.46, "optB88-vdW": -1.53}, {"member": "IiPr [1,3-diisopropylimidazol-2-ylidene]", "note": "It's held by a transfer of charge, with no bond, and so this depends on its coverage.", "r²SCAN+rVV10": -1.46, "rev-vdW-DF2": -1.2, "optB88-vdW": -1.45}, {"member": "MeSH [methanethiol]", "note": "It's held by a transfer of charge, with no bond, and so this depends on its coverage.", "r²SCAN+rVV10": -1.19, "rev-vdW-DF2": -0.98, "optB88-vdW": -1.15}, {"member": "NMe₃ [trimethylamine]", "r²SCAN+rVV10": -4.81, "rev-vdW-DF2": -4.26, "optB88-vdW": -4.35}, {"member": "PhCOOH [benzoic acid]", "rev-vdW-DF2": -1.7, "optB88-vdW": -1.64}, {"member": "PhNMe₂ [N,N-dimethylaniline]", "r²SCAN+rVV10": -3.22, "rev-vdW-DF2": -2.65, "optB88-vdW": -2.75}, {"member": "PhPO₃H₂ [phenylphosphonic acid]", "r²SCAN+rVV10": -2.62, "rev-vdW-DF2": -2.06, "optB88-vdW": -2.31}, {"member": "PhSH [benzenethiol]", "r²SCAN+rVV10": -2.33, "rev-vdW-DF2": -1.97, "optB88-vdW": -2.04}, {"member": "Si(nBu)(OH)₃ [butyltrihydroxysilane]", "note": "It's held by a transfer of charge, with no bond, and so this depends on its coverage.", "r²SCAN+rVV10": -0.89, "rev-vdW-DF2": -0.82, "optB88-vdW": -0.99}, {"member": "Si(nPr)(OMe)₃ [trimethoxy(propyl)silane]", "note": "It binds more strongly beyond a barrier to its entry. It's held by a transfer of charge, with no bond, and so this depends on its coverage.", "r²SCAN+rVV10": -1.1, "rev-vdW-DF2": -0.94, "optB88-vdW": -1.18}, {"member": "Si(nPr)Cl₃ [trichloro(propyl)silane]", "note": "It binds more strongly beyond a barrier to its entry.", "r²SCAN+rVV10": -0.61, "rev-vdW-DF2": -0.52, "optB88-vdW": -0.71}, {"member": "SiMe₂(C₂H₄CF₃)(NMe₂) [(dimethylamino)dimethyl(3,3,3-trifluoropropyl)silane]", "note": "It's held by a transfer of charge, with no bond, and so this depends on its coverage.", "r²SCAN+rVV10": -0.85, "rev-vdW-DF2": -0.71, "optB88-vdW": -0.93}, {"member": "SiMe₂(NMe₂)₂ [bis(dimethylamino)dimethylsilane]", "note": "It's held by a transfer of charge, with no bond, and so this depends on its coverage.", "r²SCAN+rVV10": -1.45, "rev-vdW-DF2": -1.16, "optB88-vdW": -1.39}, {"member": "SiMe₂(nBu)(NMe₂) [butyl(dimethylamino)dimethylsilane]", "note": "It's held by a transfer of charge, with no bond, and so this depends on its coverage.", "r²SCAN+rVV10": -1.21, "rev-vdW-DF2": -0.98, "optB88-vdW": -1.21}, {"member": "SiMe₂(tBu)(NMe₂) [(tert-butyl)(dimethylamino)dimethylsilane]", "r²SCAN+rVV10": -3.61, "rev-vdW-DF2": -3.01, "optB88-vdW": -3.15}, {"member": "SiMe₃(NEt₂) [(diethylamino)trimethylsilane]", "r²SCAN+rVV10": -1.42, "rev-vdW-DF2": -0.99, "optB88-vdW": -1.22}, {"member": "SiMe₃(NHSiMe₃) [hexamethyldisilazane]", "note": "It's held by a transfer of charge, with no bond, and so this depends on its coverage.", "r²SCAN+rVV10": -0.61, "rev-vdW-DF2": -0.52, "optB88-vdW": -0.67}, {"member": "SiMe₃(NMe₂) [(dimethylamino)trimethylsilane]", "r²SCAN+rVV10": -1.96, "rev-vdW-DF2": -1.51, "optB88-vdW": -1.73}, {"member": "SiMe₃(OMe) [methoxytrimethylsilane]", "r²SCAN+rVV10": -4.6, "rev-vdW-DF2": -4.09, "optB88-vdW": -4.17}, {"member": "SiMe₃Cl [chlorotrimethylsilane]", "r²SCAN+rVV10": -4.15, "rev-vdW-DF2": -3.67, "optB88-vdW": -3.64}, {"member": "SiPh(OMe)₃ [trimethoxy(phenyl)silane]", "r²SCAN+rVV10": -4.85, "rev-vdW-DF2": -4.27, "optB88-vdW": -4.34}, {"member": "aniline", "note": "It's held by a transfer of charge, with no bond, and so this depends on its coverage.", "r²SCAN+rVV10": -1.15, "rev-vdW-DF2": -0.97, "optB88-vdW": -1.16}, {"member": "benzaldehyde", "r²SCAN+rVV10": -2.73, "rev-vdW-DF2": -2.24, "optB88-vdW": -2.2}, {"member": "benzotriazole", "r²SCAN+rVV10": -3.21, "rev-vdW-DF2": -2.73, "optB88-vdW": -2.85}, {"member": "hexyne [3-hexyne]", "note": "It's held by a transfer of charge, with no bond, and so this depends on its coverage.", "r²SCAN+rVV10": -0.68, "rev-vdW-DF2": -0.56, "optB88-vdW": -0.74}, {"member": "iPrOH [isopropanol]", "r²SCAN+rVV10": -1.15, "rev-vdW-DF2": -0.83, "optB88-vdW": -1.06}, {"member": "nPrCOOH [butanoic acid]", "note": "It binds more strongly beyond a barrier to its entry.", "r²SCAN+rVV10": -1.42, "rev-vdW-DF2": -0.89, "optB88-vdW": -1.16}, {"member": "phenol", "r²SCAN+rVV10": -1.08, "rev-vdW-DF2": -0.62, "optB88-vdW": -0.68}, {"member": "pyrrole", "note": "It's held by a transfer of charge, with no bond, and so this depends on its coverage.", "r²SCAN+rVV10": -0.81, "rev-vdW-DF2": -0.69, "optB88-vdW": -0.87}, {"member": "tBuCOOH [pivalic acid]", "note": "It binds more strongly beyond a barrier to its entry.", "r²SCAN+rVV10": -0.48, "rev-vdW-DF2": -0.35, "optB88-vdW": -0.53}, {"member": "thiophene", "r²SCAN+rVV10": -2.29, "rev-vdW-DF2": -1.89, "optB88-vdW": -2.07}, {"member": "triazole [1,2,4-triazole]", "r²SCAN+rVV10": -2.82, "rev-vdW-DF2": -2.46, "optB88-vdW": -2.56}]}, {"quantity": "the energy of the fastest reaction's top on the full layer, from the reactants, in eV"}, {"quantity": "the whole precursor's adsorption energy on the layer with one molecule missing, in eV", "methods_and_checks": ["Plane-wave PAW DFT on slabs in the DFT code. Learned potentials proposed the structures, r²SCAN+rVV10 converged them, and any other method is a single point on those. Energies have no zero-point terms. Each member has the fastest of its searched reactions, by transition-state theory at 250 °C and 10 Pa, so the sort can change along the series. A product can fall back until its by-product leaves, or until a further step uses it up, which is assumed to take a second. An H atom that splits off an arriving molecule on a metal is assumed not to return. The layer is one packing in a small periodic cell, on an ideal slab, and a missing molecule repeats in every cell. A real layer has a range of gaps, and boundaries and dirt, and can spread aside to make room. A co-reactant can also change it, as by hydrolysing a silane's remaining ligands. So these numbers don't say whether a real film grows. No barrier in a layer has been checked against a measurement. Forty cases on layers were searched again, from another seed and with twice the effort. In r²SCAN+rVV10, 76 bound states moved by 0.06 eV on average (5% of the binding), and three were lower by 0.2 to 0.9 eV. 126 reactions' tops moved by 0.15 eV (13% of their mean distance from the gas's level): 12 were lower by 0.2 to 1.3 eV, and 14 higher by 0.2 to 1.0. So the fastest rate at 250 °C moved over a hundredfold on 17 of 75 faces. Both searches share their potentials and their rules for sites, and can miss the same path. These are calculated steps on ideal slabs, and no forecast of whether or where a film grows, even where the methods agree. A rule that we built on such steps called 22 of 50 published cases of selective deposition rightly (44%), where always saying “no selectivity” gets 25."], "members": [{"member": "AcOH [acetic acid]", "r²SCAN+rVV10": -2.67, "rev-vdW-DF2": -2.25, "optB88-vdW": -2.3}, {"member": "BuCCH [1-hexyne]", "note": "It binds more strongly beyond a barrier to its entry.", "r²SCAN+rVV10": -0.64, "rev-vdW-DF2": -0.5, "optB88-vdW": -0.73}, {"member": "BuNH₂ [butylamine]", "note": "It binds more strongly beyond a barrier to its entry. It's held by a transfer of charge, with no bond, and so this depends on its coverage.", "r²SCAN+rVV10": -0.98, "rev-vdW-DF2": -0.82, "optB88-vdW": -1.03}, {"member": "BuPO₃H₂ [butylphosphonic acid]", "note": "It's held by a transfer of charge, with no bond, and so this depends on its coverage. ", "r²SCAN+rVV10": -1.17, "rev-vdW-DF2": -0.96, "optB88-vdW": -1.19}, {"member": "BuSH [butanethiol]", "note": "It binds more strongly beyond a barrier to its entry. It's held by a transfer of charge, with no bond, and so this depends on its coverage.", "r²SCAN+rVV10": -1.08, "rev-vdW-DF2": -0.75, "optB88-vdW": -0.92}, {"member": "CF₃COOH [trifluoroacetic acid]", "r²SCAN+rVV10": -2.31, "rev-vdW-DF2": -1.87, "optB88-vdW": -1.96}, {"member": "CF₃C₂H₄SH [3,3,3-trifluoropropanethiol]", "note": "It binds more strongly beyond a barrier to its entry.", "r²SCAN+rVV10": -0.46, "optB88-vdW": -0.52}, {"member": "C₆H₆ [benzene]", "r²SCAN+rVV10": -5.61, "rev-vdW-DF2": -5.06, "optB88-vdW": -5.08}, {"member": "EtI [iodoethane]", "r²SCAN+rVV10": -3.75, "rev-vdW-DF2": -3.3, "optB88-vdW": -3.33}, {"member": "EtOH [ethanol]", "r²SCAN+rVV10": -4.48, "rev-vdW-DF2": -3.81, "optB88-vdW": -3.86}, {"member": "EtSH [ethanethiol]", "note": "It binds more strongly beyond a barrier to its entry. It's held by a transfer of charge, with no bond, and so this depends on its coverage.", "r²SCAN+rVV10": -1.25, "rev-vdW-DF2": -0.89, "optB88-vdW": -1.03}, {"member": "Et₂S [diethyl sulfide]", "r²SCAN+rVV10": -4.45, "rev-vdW-DF2": -4.07, "optB88-vdW": -4.13}, {"member": "HBpin [pinacolborane]", "r²SCAN+rVV10": -5.68, "rev-vdW-DF2": -5.16, "optB88-vdW": -5.29}, {"member": "HCOOH [formic acid]", "rev-vdW-DF2": -1.71, "optB88-vdW": -1.92}, {"member": "Hacac [acetylacetone (enol)]", "r²SCAN+rVV10": -3.3, "rev-vdW-DF2": -2.8, "optB88-vdW": -2.94}, {"member": "HexSH [hexanethiol]", "note": "It binds more strongly beyond a barrier to its entry. It's held by a transfer of charge, with no bond, and so this depends on its coverage.", "r²SCAN+rVV10": -0.9, "rev-vdW-DF2": -0.71, "optB88-vdW": -0.89}, {"member": "Hhfac [hexafluoroacetylacetone (enol)]", "r²SCAN+rVV10": -3.99, "rev-vdW-DF2": -3.32, "optB88-vdW": -3.37}, {"member": "Hthd [2,2,6,6-tetramethyl-3,5-heptanedione (enol)]", "r²SCAN+rVV10": -4.96, "rev-vdW-DF2": -4.45, "optB88-vdW": -4.45}, {"member": "IMe [1,3-dimethylimidazol-2-ylidene]", "r²SCAN+rVV10": -5.3, "rev-vdW-DF2": -4.76, "optB88-vdW": -4.77}, {"member": "IiPr [1,3-diisopropylimidazol-2-ylidene]", "note": "No sound bound state of the whole precursor was found, but a pose reacted as DFT relaxed it."}, {"member": "MeSH [methanethiol]", "r²SCAN+rVV10": -2.63, "rev-vdW-DF2": -2.13, "optB88-vdW": -2.2}, {"member": "NMe₃ [trimethylamine]", "r²SCAN+rVV10": -4.56, "rev-vdW-DF2": -4.08, "optB88-vdW": -4.17}, {"member": "OctSH [1-octanethiol]", "note": "It binds more strongly beyond a barrier to its entry. ", "r²SCAN+rVV10": -0.81, "rev-vdW-DF2": -0.61, "optB88-vdW": -0.77}, {"member": "PhCOOH [benzoic acid]", "r²SCAN+rVV10": -5.67, "rev-vdW-DF2": -5.09, "optB88-vdW": -5.09}, {"member": "PhNMe₂ [N,N-dimethylaniline]", "r²SCAN+rVV10": -4.74, "rev-vdW-DF2": -4.22, "optB88-vdW": -4.27}, {"member": "PhPO₃H₂ [phenylphosphonic acid]", "note": "No sound bound state of the whole precursor was found, but a pose reacted as DFT relaxed it."}, {"member": "PhSH [benzenethiol]", "r²SCAN+rVV10": -4.79, "rev-vdW-DF2": -4.32, "optB88-vdW": -4.33}, {"member": "Si(nPr)(OMe)₃ [trimethoxy(propyl)silane]", "r²SCAN+rVV10": -5.41, "rev-vdW-DF2": -4.88, "optB88-vdW": -4.97}, {"member": "Si(nPr)Cl₃ [trichloro(propyl)silane]", "r²SCAN+rVV10": -4.25, "rev-vdW-DF2": -3.71, "optB88-vdW": -3.63}, {"member": "SiMe(NMe₂)₃ [tris(dimethylamino)(methyl)silane]", "r²SCAN+rVV10": -5.32, "rev-vdW-DF2": -4.86, "optB88-vdW": -4.95}, {"member": "SiMe₂(C₂H₄CF₃)(NMe₂) [(dimethylamino)dimethyl(3,3,3-trifluoropropyl)silane]", "r²SCAN+rVV10": -5.57, "rev-vdW-DF2": -5.02, "optB88-vdW": -5.06}, {"member": "SiMe₂(NMe₂)₂ [bis(dimethylamino)dimethylsilane]", "note": "No sound bound state of the whole precursor was found, but a pose reacted as DFT relaxed it."}, {"member": "SiMe₂(nBu)(NMe₂) [butyl(dimethylamino)dimethylsilane]", "r²SCAN+rVV10": -5.33, "rev-vdW-DF2": -4.77, "optB88-vdW": -4.84}, {"member": "SiMe₂(tBu)(NMe₂) [(tert-butyl)(dimethylamino)dimethylsilane]", "r²SCAN+rVV10": -4.99, "rev-vdW-DF2": -4.52, "optB88-vdW": -4.58}, {"member": "SiMe₃(NEt₂) [(diethylamino)trimethylsilane]", "r²SCAN+rVV10": -4.85, "rev-vdW-DF2": -4.34, "optB88-vdW": -4.31}, {"member": "SiMe₃(NHSiMe₃) [hexamethyldisilazane]", "note": "No sound bound state of the whole precursor was found, but a pose reacted as DFT relaxed it."}, {"member": "SiMe₃(NMe₂) [(dimethylamino)trimethylsilane]", "r²SCAN+rVV10": -5.57, "rev-vdW-DF2": -5.04, "optB88-vdW": -5.07}, {"member": "SiMe₃(OMe) [methoxytrimethylsilane]", "r²SCAN+rVV10": -5.52, "rev-vdW-DF2": -5.02, "optB88-vdW": -5.11}, {"member": "SiMe₃Cl [chlorotrimethylsilane]", "r²SCAN+rVV10": -5.47, "rev-vdW-DF2": -4.89, "optB88-vdW": -4.89}, {"member": "SiPh(OMe)₃ [trimethoxy(phenyl)silane]", "r²SCAN+rVV10": -5.49, "rev-vdW-DF2": -4.94, "optB88-vdW": -4.93}, {"member": "aniline", "r²SCAN+rVV10": -5.66, "rev-vdW-DF2": -5.1, "optB88-vdW": -5.16}, {"member": "benzaldehyde", "r²SCAN+rVV10": -4.97, "rev-vdW-DF2": -4.43, "optB88-vdW": -4.43}, {"member": "benzotriazole", "r²SCAN+rVV10": -4.98, "rev-vdW-DF2": -4.46, "optB88-vdW": -4.47}, {"member": "hexyne [3-hexyne]", "r²SCAN+rVV10": -4.7, "rev-vdW-DF2": -4.09, "optB88-vdW": -4.1}, {"member": "iPrOH [isopropanol]", "r²SCAN+rVV10": -4.54, "rev-vdW-DF2": -4.03, "optB88-vdW": -4.09}, {"member": "nPrCOOH [butanoic acid]", "r²SCAN+rVV10": -2.78, "rev-vdW-DF2": -2.35, "optB88-vdW": -2.53}, {"member": "phenol", "r²SCAN+rVV10": -5.13, "rev-vdW-DF2": -4.65, "optB88-vdW": -4.66}, {"member": "pyrrole", "r²SCAN+rVV10": -4.52, "rev-vdW-DF2": -3.96, "optB88-vdW": -4.0}, {"member": "tBuCOOH [pivalic acid]", "r²SCAN+rVV10": -4.23, "rev-vdW-DF2": -3.79, "optB88-vdW": -3.83}, {"member": "thiophene", "r²SCAN+rVV10": -5.5, "rev-vdW-DF2": -4.91, "optB88-vdW": -4.88}, {"member": "triazole [1,2,4-triazole]", "r²SCAN+rVV10": -5.19, "rev-vdW-DF2": -4.64, "optB88-vdW": -4.61}]}, {"quantity": "the energy of the fastest reaction's top on the layer with one molecule missing, from the reactants, in eV"}]}